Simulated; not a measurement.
{"material": "R-3m SrSn₂As₂(0001) on P4₂/mnm GeO₂(100)", "family": "metals on semiconductors and insulators", "design": {"substrate": "GeO2", "film": "SrSn2As2", "fit": 1}, "method": "One abrupt interface between two stoichiometric slabs in vacuum, at 0 K, with the film strained to the substrate. Indices are on the axes of each space group's standard setting. Each crystal was relaxed beforehand in r²SCAN+rVV10 in VASP. The learned potential PET-MAD ranked its faces and endings, and with D3 chose the arrangement, and but for magnetic metals and some other magnets set the film's thinning and inner displacements and each slab's far face, which DFT holds as they are. r²SCAN+rVV10 in our DFT code (PAW, 480 eV, dipole correction) relaxed up to 6 Å on each side of the interface, and the same atoms of each slab alone, for up to three pairs of endings. The values are those of the pair with the highest work of separation less the cost of its two cuts, which is the potential's less what the bare slabs gain in DFT. Band edges are those of the unstrained bulk crystals in HSE06, plus any spin–orbit shift from r²SCAN in VASP, lined up by the atoms' potentials in each slab's middle, and followed to the interface along any field there.", "check_against_measurements": {"summary": "The barriers were compared with published measurements on 249 pairs, whatever face was measured and with a pair's two barriers related by its measured gap, and were 0.45 eV off for electrons and 0.53 for holes (root mean square), with the largest misses on wide gaps. Their differences between two substrates under one metal beat predicting none, though for electrons only narrowly without the gaps of over 5 eV, but those between two metals on one substrate didn't: they were 0.44 eV off against 0.38, though 70% of those measured at 0.2 eV or more had the right sign. The works were compared with those of 62 pairs, mostly from liquid drops on ceramics or glass and then raised by 28% (the median by which the solid metals' calculated surface energies exceed their liquids' measured surface tensions), and were 0.76 J/m² too high on average, most of all on nitrides, SiC and diamond, and their differences were worse than predicting none (1.04 against 0.54 J/m²). The dipole is unchecked. Where two metals' barriers were calculated to differ by 0.65 eV or more, the measured difference was typically a third of that, so a ranking of metals is the calculation's, and may not hold in real contacts. The 25 electron barriers that were calculated at 0.6 eV or less, with 1.5 eV or more for holes, were 0.5 eV too low on average. About a fifth of the library was added after this comparison: most of its magnets, ordered alloys and semimetals, every crystal of over 24 atoms, and those with Pr, Nd or a noble gas. Eleven electron barriers with those metals, seven of them Cr's, were then 0.77 eV off, or 0.43 without Cr on BN, which was 2.2 eV too low. Three more were stopped unfinished.", "properties": {"electron barrier": {"bar": "missed, with an error in a change of substrate of 0.63 eV, against a bar of 0.40 and 1.31 for predicting no change", "least_change_taken_as_resolved": "0.65 eV"}, "hole barrier": {"bar": "missed, with an error in a change of substrate of 0.80 eV, against a bar of 0.40 and 1.71 for predicting no change", "least_change_taken_as_resolved": "0.8 eV"}}, "failed": {"a barrier's change between two metals on one substrate": "an error of 0.44 eV, against a bar of 0.40 and 0.38 for predicting no change", "work of separation": "an error in a change of 1.04 J/m², against a bar of 0.45 and 0.54 for predicting no change"}}, "known_limit": "Against measurements of liquid metals on crystals with a gap, this method's works of separation did worse than predicting no change. They are those of ideal, clean faces, and can be many times the measured ones, above all on diamond, SiC and nitrides.", "warnings": ["Nothing tests how far the two crystals would react in time, or whether this interface could be grown. Other faces, endings or oxygen contents can give very different values."], "caution": "Some of these results are doubtful; see the notes after them.", "substrate": {"formula": "GeO2", "space_group": "P4_2/mnm", "lattice_lengths_A": [4.4, 4.4, 2.875], "face": "(100)", "cells_in_the_ending": 1, "outer_planes_before_relaxing": "O, Ge at 0.9 Å, O at 1.7 Å, O at 2.2 Å", "on_the_relaxed_bare_face": "each element's outermost atom lies at a depth of 0.0 Å for O and 1.0 Å for Ge", "hse06_gap_eV": 3.75, "r2scan_rvv10_gap_without_spin_orbit_coupling_eV": 2.51, "spin_orbit_coupling_included": true, "bare_ionisation_energy_eV": 9.54, "bare_electron_affinity_eV": 5.79}, "film": {"formula": "SrSn2As2", "space_group": "R-3m", "lattice_lengths_A": [4.23, 4.23, 26.685], "face": "(0001)", "cells_in_the_ending": 1, "outer_planes_before_relaxing": "Sn, As at 1.4 Å", "on_the_relaxed_bare_face": "each element's outermost atom lies at a depth of 0.0 Å for Sn, 1.4 Å for As and 3.3 Å for Sr", "note": "The lattice lengths are the unstrained crystal's, and the bare levels the strained film's.", "bare_work_function_eV": 3.88}, "fit": "4 cells of SrSn₂As₂(0001) on 5 of GeO₂(100), with [1-210] along [010], in 63.2 Å² and 160 atoms; the film is strained by +4.0% and −1.9% in the plane and −0.9% along its normal", "values": {"electron_barrier_eV": -0.17, "hole_barrier_eV": 3.92, "work_of_separation_J_per_m2": 0.33, "shortest_distance_across_A": 2.99, "interface_dipole_eV": -1.74}, "standard_errors": {"electron_barrier_eV": 0.2, "hole_barrier_eV": 0.2, "interface_dipole_eV": 0.2}, "definitions": {"electron_barrier_eV": "The substrate's conduction edge less the Fermi level.", "hole_barrier_eV": "The Fermi level less the substrate's valence edge.", "work_of_separation_J_per_m2": "The energy to part the interface into two relaxed slabs, with the film still strained.", "shortest_distance_across_A": "The shortest distance between an atom of the substrate and one of the film.", "interface_dipole_eV": "How far joining raises the film's levels against the substrate's, from where a common vacuum level puts them.", "standard_errors": "Rough allowances for tied endings, a field in a slab, charge in r²SCAN's bands or a semimetal's gap on the k-mesh. They aren't statistical, and leave out the method's own error."}, "search": ["the learned potential PET-MAD, with D3's dispersion, relaxed 32 placings, and has a work of separation of 0.42 J/m² for this one", "GeO₂ ends, before relaxing and in one cell of its face, in O, Ge at 0.9 Å, O at 1.7 Å, O at 2.2 Å", "SrSn₂As₂ ends, before relaxing and in one cell of its face, in Sn, As at 1.4 Å"], "other_endings": [], "bonding": "shortest distance across 2.99 Å (Sn–O, the film's atom first); contacts within 1.17 times their covalent radii and 0.7 Å of both atoms' shortest: none", "structure": {"cell_A": [[0.0, 4.4, 0.0], [-14.376, 0.0, 0.0], [0.0, 0.0, 50.4]], "symbols": "O Ge O O Ge O O Ge O O Ge O O Ge O O Ge O O Ge O O Ge O O Ge O O Ge O O Ge O O Ge O O Ge O O Ge O O Ge O O Ge O O Ge O O Ge O O Ge O O Ge O O Ge O O Ge O O Ge O O Ge O O Ge O O Ge O O Ge O O Ge O O Ge O O Ge O O Ge O O Ge O O Ge O O Ge O O Ge O O Ge O O Ge O O Ge O O Ge O O Ge O Sn As Sr As Sn Sn As Sr As Sn Sn As Sr As Sn Sn As Sr As Sn Sn As Sr As Sn Sn As Sr As Sn Sn As Sr As Sn Sn As Sr As Sn", "substrate_atoms": 120, "positions_from_the_learned_potential_A": [[-11.5, 1.6, 7.35], [-10.06, 2.12, 8.32], [-11.5, 3.2, 9.09], [-10.06, 0.92, 9.7], [-11.5, 0.0, 10.52], [-10.06, 3.54, 11.36], [-11.5, 1.34, 11.87], [-10.06, 2.2, 12.72], [-11.5, 3.06, 13.57], [-10.06, 0.86, 14.06], [-11.5, 0.0, 14.92], [-10.06, 3.54, 15.77], [-11.5, 1.34, 16.26], [-10.06, 2.2, 17.12], [-11.5, 3.06, 17.97], [-10.06, 0.86, 18.46], [-11.5, 0.0, 19.32], [-10.06, 3.55, 20.19], [-11.5, 1.34, 20.7], [-10.06, 2.21, 21.51], [-11.5, 3.12, 22.35], [-10.06, 1.01, 22.97], [-11.5, 4.34, 23.69], [-10.07, 3.81, 24.71], [-8.63, 1.6, 7.35], [-7.19, 2.12, 8.32], [-8.63, 3.2, 9.09], [-7.19, 0.92, 9.7], [-8.63, 0.0, 10.52], [-7.19, 3.54, 11.36], [-8.63, 1.34, 11.87], [-7.19, 2.2, 12.72], [-8.63, 3.06, 13.57], [-7.19, 0.86, 14.06], [-8.63, 0.0, 14.92], [-7.19, 3.54, 15.77], [-8.63, 1.34, 16.26], [-7.19, 2.2, 17.12], [-8.63, 3.06, 17.97], [-7.19, 0.86, 18.46], [-8.63, 0.0, 19.32], [-7.19, 3.55, 20.2], [-8.63, 1.34, 20.7], [-7.19, 2.21, 21.52], [-8.62, 3.12, 22.36], [-7.19, 1.01, 22.96], [-8.63, 4.34, 23.71], [-7.19, 3.84, 24.74], [-5.75, 1.6, 7.35], [-4.31, 2.12, 8.32], [-5.75, 3.2, 9.09], [-4.31, 0.92, 9.7], [-5.75, 0.0, 10.52], [-4.31, 3.54, 11.36], [-5.75, 1.34, 11.87], [-4.31, 2.2, 12.72], [-5.75, 3.06, 13.57], [-4.31, 0.86, 14.06], [-5.75, 0.0, 14.92], [-4.31, 3.54, 15.77], [-5.75, 1.34, 16.26], [-4.31, 2.2, 17.12], [-5.75, 3.06, 17.97], [-4.31, 0.86, 18.46], [-5.75, 0.0, 19.32], [-4.31, 3.55, 20.2], [-5.75, 1.35, 20.7], [-4.31, 2.21, 21.52], [-5.75, 3.12, 22.37], [-4.31, 1.01, 22.97], [-5.75, 4.34, 23.72], [-4.31, 3.84, 24.74], [-2.88, 1.6, 7.35], [-1.44, 2.12, 8.32], [-2.88, 3.2, 9.09], [-1.44, 0.92, 9.7], [-2.88, 0.0, 10.52], [-1.44, 3.54, 11.36], [-2.88, 1.34, 11.87], [-1.44, 2.2, 12.72], [-2.88, 3.06, 13.57], [-1.44, 0.86, 14.06], [-2.88, 0.0, 14.92], [-1.44, 3.54, 15.77], [-2.88, 1.34, 16.26], [-1.44, 2.2, 17.12], [-2.88, 3.06, 17.97], [-1.44, 0.86, 18.46], [-2.88, 0.0, 19.32], [-1.44, 3.55, 20.19], [-2.88, 1.35, 20.7], [-1.44, 2.21, 21.51], [-2.88, 3.12, 22.37], [-1.44, 1.01, 22.97], [-2.87, 4.34, 23.72], [-1.42, 3.82, 24.72], [-0.0, 1.6, 7.35], [-12.94, 2.12, 8.32], [-14.38, 3.2, 9.09], [-12.94, 0.92, 9.7], [-14.38, 0.0, 10.52], [-12.94, 3.54, 11.36], [-0.0, 1.34, 11.87], [-12.94, 2.2, 12.72], [0.0, 3.06, 13.57], [-12.94, 0.86, 14.06], [0.0, 0.0, 14.92], [-12.94, 3.54, 15.77], [0.0, 1.34, 16.26], [-12.94, 2.2, 17.12], [0.0, 3.06, 17.97], [-12.94, 0.86, 18.46], [0.0, 0.0, 19.32], [-12.94, 3.55, 20.19], [-0.0, 1.34, 20.7], [-12.94, 2.21, 21.5], [-14.38, 3.12, 22.36], [-12.94, 1.02, 22.96], [-14.37, 4.34, 23.7], [-12.93, 3.83, 24.7], [-5.62, 2.96, 43.05], [-8.04, 2.96, 41.69], [-6.87, 0.76, 39.78], [-5.71, 2.95, 37.82], [-4.52, 0.75, 36.48], [-6.94, 0.75, 34.27], [-5.74, 2.96, 32.93], [-8.17, 2.95, 30.92], [-6.99, 0.74, 29.04], [-5.81, 2.96, 27.62], [-2.02, 0.76, 43.05], [-4.44, 0.76, 41.69], [-3.28, 2.96, 39.78], [-2.12, 0.75, 37.82], [-0.92, 2.95, 36.48], [-3.35, 2.95, 34.27], [-2.15, 0.76, 32.93], [-4.58, 0.77, 30.93], [-3.41, 2.98, 29.05], [-2.24, 0.75, 27.65], [-12.81, 2.96, 43.05], [-0.85, 2.96, 41.69], [-14.06, 0.76, 39.78], [-12.9, 2.95, 37.82], [-11.71, 0.75, 36.48], [-14.13, 0.75, 34.27], [-12.93, 2.96, 32.93], [-1.0, 2.94, 30.93], [-14.21, 0.73, 29.05], [-13.02, 2.95, 27.64], [-9.21, 0.76, 43.05], [-11.63, 0.76, 41.69], [-10.47, 2.96, 39.78], [-9.31, 0.75, 37.82], [-8.11, 2.95, 36.48], [-10.54, 2.95, 34.27], [-9.34, 0.76, 32.93], [-11.77, 0.77, 30.92], [-10.59, 2.98, 29.03], [-9.39, 0.77, 27.64]], "relaxed_positions_A": [[-11.5, 1.6, 7.35], [-10.06, 2.12, 8.32], [-11.5, 3.2, 9.09], [-10.06, 0.92, 9.7], [-11.5, 0.0, 10.52], [-10.06, 3.54, 11.36], [-11.5, 1.34, 11.87], [-10.06, 2.2, 12.72], [-11.5, 3.06, 13.57], [-10.06, 0.86, 14.06], [-11.5, 0.0, 14.92], [-10.06, 3.54, 15.77], [-11.5, 1.34, 16.26], [-10.06, 2.2, 17.12], [-11.5, 3.06, 17.97], [-10.06, 0.86, 18.46], [-11.5, 0.0, 19.32], [-10.06, 3.54, 20.17], [-11.5, 1.34, 20.68], [-10.06, 2.2, 21.52], [-11.5, 3.12, 22.34], [-10.07, 1.0, 22.96], [-11.5, 4.33, 23.7], [-10.07, 3.76, 24.69], [-8.63, 1.6, 7.35], [-7.19, 2.12, 8.32], [-8.63, 3.2, 9.09], [-7.19, 0.92, 9.7], [-8.63, 0.0, 10.52], [-7.19, 3.54, 11.36], [-8.63, 1.34, 11.87], [-7.19, 2.2, 12.72], [-8.63, 3.06, 13.57], [-7.19, 0.86, 14.06], [-8.63, 0.0, 14.92], [-7.19, 3.54, 15.77], [-8.63, 1.34, 16.26], [-7.19, 2.2, 17.12], [-8.63, 3.06, 17.97], [-7.19, 0.86, 18.46], [-8.63, 0.0, 19.32], [-7.19, 3.54, 20.18], [-8.62, 1.34, 20.68], [-7.19, 2.2, 21.52], [-8.62, 3.11, 22.35], [-7.19, 1.0, 22.96], [-8.63, 4.32, 23.72], [-7.19, 3.81, 24.72], [-5.75, 1.6, 7.35], [-4.31, 2.12, 8.32], [-5.75, 3.2, 9.09], [-4.31, 0.92, 9.7], [-5.75, 0.0, 10.52], [-4.31, 3.54, 11.36], [-5.75, 1.34, 11.87], [-4.31, 2.2, 12.72], [-5.75, 3.06, 13.57], [-4.31, 0.86, 14.06], [-5.75, 0.0, 14.92], [-4.31, 3.54, 15.77], [-5.75, 1.34, 16.26], [-4.31, 2.2, 17.12], [-5.75, 3.06, 17.97], [-4.31, 0.86, 18.46], [-5.75, 0.0, 19.32], [-4.31, 3.54, 20.18], [-5.75, 1.34, 20.69], [-4.31, 2.2, 21.53], [-5.75, 3.11, 22.35], [-4.31, 1.0, 22.96], [-5.75, 4.33, 23.72], [-4.32, 3.8, 24.72], [-2.88, 1.6, 7.35], [-1.44, 2.12, 8.32], [-2.88, 3.2, 9.09], [-1.44, 0.92, 9.7], [-2.88, 0.0, 10.52], [-1.44, 3.54, 11.36], [-2.88, 1.34, 11.87], [-1.44, 2.2, 12.72], [-2.88, 3.06, 13.57], [-1.44, 0.86, 14.06], [-2.88, 0.0, 14.92], [-1.44, 3.54, 15.77], [-2.88, 1.34, 16.26], [-1.44, 2.2, 17.12], [-2.88, 3.06, 17.97], [-1.44, 0.86, 18.46], [-2.88, 0.0, 19.32], [-1.44, 3.54, 20.17], [-2.88, 1.34, 20.69], [-1.44, 2.2, 21.52], [-2.88, 3.11, 22.36], [-1.44, 1.0, 22.96], [-2.87, 4.32, 23.74], [-1.42, 3.77, 24.7], [-0.0, 1.6, 7.35], [-12.94, 2.12, 8.32], [-14.38, 3.2, 9.09], [-12.94, 0.92, 9.7], [-14.38, 0.0, 10.52], [-12.94, 3.54, 11.36], [-0.0, 1.34, 11.87], [-12.94, 2.2, 12.72], [0.0, 3.06, 13.57], [-12.94, 0.86, 14.06], [0.0, 0.0, 14.92], [-12.94, 3.54, 15.77], [0.0, 1.34, 16.26], [-12.94, 2.2, 17.12], [0.0, 3.06, 17.97], [-12.94, 0.86, 18.46], [0.0, 0.0, 19.32], [-12.94, 3.54, 20.17], [-0.0, 1.34, 20.68], [-12.94, 2.2, 21.51], [-14.38, 3.12, 22.34], [-12.94, 1.0, 22.94], [-14.38, 4.33, 23.71], [-12.94, 3.82, 24.7], [-5.61, 2.96, 42.99], [-8.03, 2.96, 41.62], [-6.86, 0.76, 39.71], [-5.7, 2.95, 37.76], [-4.51, 0.75, 36.42], [-6.93, 0.75, 34.2], [-5.73, 2.95, 32.86], [-8.17, 2.95, 30.88], [-6.99, 0.73, 28.96], [-5.81, 2.94, 27.54], [-2.01, 0.76, 42.99], [-4.43, 0.76, 41.62], [-3.27, 2.96, 39.71], [-2.11, 0.75, 37.76], [-0.92, 2.95, 36.42], [-3.34, 2.95, 34.2], [-2.14, 0.75, 32.86], [-4.57, 0.77, 30.89], [-3.41, 2.98, 28.97], [-2.24, 0.78, 27.56], [-12.8, 2.96, 42.99], [-0.84, 2.96, 41.62], [-14.05, 0.76, 39.71], [-12.89, 2.95, 37.76], [-11.7, 0.75, 36.42], [-14.12, 0.75, 34.2], [-12.92, 2.95, 32.86], [-0.99, 2.94, 30.89], [-14.21, 0.72, 28.96], [-13.02, 2.92, 27.56], [-9.2, 0.76, 42.99], [-11.62, 0.76, 41.62], [-10.46, 2.96, 39.71], [-9.3, 0.75, 37.76], [-8.1, 2.95, 36.42], [-10.53, 2.95, 34.2], [-9.33, 0.75, 32.86], [-11.77, 0.77, 30.87], [-10.59, 2.99, 28.95], [-9.4, 0.79, 27.55]], "largest_force_eV_per_A": 0.075}, "notes_on_the_results": {"warnings": ["The Fermi level has reached r²SCAN's own conduction band, whose carriers hold it back, so the barriers are less sure. The edges are read just behind the relaxed atoms.", "A negative barrier's size isn't reliable, since the edges were corrected after the charge had settled, and the k-mesh misses the band's extremum. It means that there is little or no barrier, and that the other is about the gap.", "SrSn₂As₂ has few states at its Fermi level, which its faces, strain or doping can therefore move, and it's calculated without spin–orbit coupling. On this k-mesh its slab shows a gap of 0.25 eV, within which that level is unsure, and the standard errors allow half of it."]}, "run_times": ["structure search with the learned potential PET-MAD and D3 (160 atoms): 446 s on 16 vCPUs (AMD EPYC).", "r²SCAN+rVV10 potentials and edges of a bulk crystal in our DFT code (6 atoms): 4 s on 16 vCPUs (AMD EPYC).", "HSE06 band edges of a bulk crystal in our DFT code (6 atoms): 5 s on 16 vCPUs (AMD EPYC).", "r²SCAN+rVV10 relaxation of a slab in our DFT code, 3 runs (40 to 160 atoms): 82 to 611 s each on 16 vCPUs (Intel Xeon).", "r²SCAN+rVV10 single point of a slab in our DFT code, 2 runs (120 to 160 atoms): 159 to 561 s each on 60 vCPUs (AMD EPYC).", "r²SCAN+rVV10 single point of a slab in our DFT code (40 atoms): 158 s on 16 vCPUs (Intel Xeon)."]}